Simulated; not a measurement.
{"formula": "MgSb2S4", "space_group": "C2/m", "property": "orbital make-up of the electronic states", "method": {"name": "r²SCAN+rVV10, with Löwdin's projections of the states", "program": "our DFT code", "known_error": "In our tests on 61 crystals, our DFT code and VASP agreed within 0.05 eV on a centre and 1 point on a share nine times in ten, but another choice of orbitals often changes a share by 10 to 60% of itself, and typically moves a centre by 0.1 eV, or by 0.3 for an early metal's d and 0.7 for a metal's p."}, "notes": ["Our DFT code projects the states on free atoms' orbitals, made orthogonal by Löwdin's method, and our own script averages over energy, so counts and shares are approximate.", "A shell's centre is the mean energy of the middle 80% of its filled states, over all its element's atoms, and its marks are the means around their 10% and 90% points. Its count includes its share of the bonds, so a formally empty shell has one too.", "Energies are from the valence-band top, and states are counted down to −17 eV. A shell may have gaps between its marks, so its centre is a mean and needn't be a level. Weight in a distant band can pull a mark far out, and the centre too.", "The shares of the highest filled and the lowest empty state are means over any states that are degenerate with them. Those within 0.3 eV can differ, since a flatter band nearby can outweigh that state.", "The rest of the states lies in shells that aren't named, such as most elements' outer s, or in no orbital, as between the atoms. Most metals' empty p shells aren't projected on, so their neighbours' counts and shares take in part of that weight.", "These states are calculated without spin–orbit coupling, which would split Sb 5p.", "The remaining notes are on the crystal's structure and ground state.", "The gap in r²SCAN+rVV10 is typically 20 to 30% too narrow, by our tests."], "structure": {"cell": {"a": 12.53, "b": 3.787, "c": 8.035, "beta": 108.56}, "sites": [["Mg", "2a", 0, 0, 0], ["Sb", "4i", 0.2471, 0, 0.7596], ["S", "4i", 0.1374, 0, 0.3163], ["S", "4i", 0.377, 0, 0.0636]], "relaxed_in": "r²SCAN+rVV10", "starting_structure": "a guess, made by putting other elements into another crystal's structure, and relaxing or resizing it with learned potentials"}, "values": {"filled_shells": {"Sb 5s": {"electrons_per_atom": 1.9, "centre_eV": -8.16, "lower_mark_eV": -13.7, "upper_mark_eV": -1.2}, "Sb 5p": {"electrons_per_atom": 2.4, "centre_eV": null, "lower_mark_eV": null, "upper_mark_eV": -1.6}, "S 3p": {"electrons_per_atom": 4.8, "centre_eV": -2.62, "lower_mark_eV": -5.4, "upper_mark_eV": -0.9}}, "shares_within_0.3_eV_of_the_valence_band_top_percent": {"S 3p": 73, "Sb 5s": 14, "Sb 5p": 10, "the rest": 2}, "shares_within_0.3_eV_of_the_conduction_band_bottom_percent": {"Sb 5p": 61, "S 3p": 16, "Sb 5s": 5, "the rest": 18}, "shares_of_the_highest_filled_state_percent": {"S 3p": 72, "Sb 5s": 13, "Sb 5p": 13, "the rest": 2}, "shares_of_the_lowest_empty_state_percent": {"Sb 5p": 65, "S 3p": 12, "Sb 5s": 4, "the rest": 19}}, "ground_state": {"method": "r²SCAN+rVV10", "program": "our DFT code", "energy_above_hull_meV_per_atom": 9, "magnetic_order": "none"}, "notes_on_the_results": {"notes": ["Part of Sb 5p lies far down, among the s bands, which pull its lower mark down to −12.4 eV, and can pull its centre too, which comes out at −4.42 eV, so neither is given as a value."]}, "run_times": {"this_property": ["Our DFT code, r²SCAN+rVV10 single point with density of states (7 atoms, 196 k-points, 1,800-point k-mesh for the density of states): 21 s on 16 vCPUs (AMD EPYC)."]}}